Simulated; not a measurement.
{"formula": "Rb2TcO4", "space_group": "Pnma", "property": "effective masses", "method": {"name": "r²SCAN without spin–orbit coupling or phonons, as the bare bands' conductivity masses, averaged over each edge's carriers at 300 K", "program": "The DFT code and BoltzTraP2 26.3.1"}, "notes": ["A carrier's mass is the harmonic mean over directions.", "The distance to the next band is the least at one k-point, among the states within 0.1 eV of the edge.", "A density-of-states mass is that of one band with both spins which would hold as many carriers.", "The moments are held in their order, which a real crystal may have lost at 300 K. Another order, even of nearly the same energy, can halve or double a heavy mass.", "The remaining notes are on the crystal's structure and ground state.", "r²SCAN can choose the wrong magnetic order, or give one to a crystal that really has none."], "caution": "Some of these results are doubtful; see the notes after them.", "structure": {"cell": {"a": 8.08, "b": 6.241, "c": 11.136}, "sites": [["Rb", "4c", 0.0093, 0.25, 0.2063], ["Rb", "4c", 0.3393, 0.25, 0.9197], ["Tc", "4c", 0.281, 0.25, 0.5774], ["O", "4c", 0.204, 0.25, 0.4278], ["O", "4c", 0.498, 0.25, 0.5676], ["O", "8d", 0.2003, 0.0243, 0.6536]], "relaxed_in": "r²SCAN", "starting_structure": "a guess, made by putting other elements into another crystal's structure, and relaxing or resizing it with learned potentials"}, "values": {"electron_mass_mₑ": 6.1, "electron_masses_by_direction_mₑ": {"along b": 3.3, "along a": 8.4, "along c": 14}, "electron_density_of_states_mass_mₑ": 3.5, "effective_density_of_conduction_states_at_300_K_per_cm3": 1.7e+20, "conduction_bottom_at": "Γ", "distance_to_the_next_conduction_band_of_its_spin_eV": 0.0, "distance_to_the_conduction_bottom_of_the_other_spin_eV": 0.42, "hole_mass_mₑ": 5.3, "hole_masses_by_direction_mₑ": {"along b": 3.0, "along c": 6.5, "along a": 13}, "hole_density_of_states_mass_mₑ": 3.5, "effective_density_of_valence_states_at_300_K_per_cm3": 1.6e+20, "valence_top_at": "Γ", "distance_to_the_next_valence_band_of_its_spin_eV": 0.0, "distance_to_the_valence_top_of_the_other_spin_eV": "over 3"}, "ground_state": {"method": "r²SCAN", "program": "dft", "energy_above_hull_meV_per_atom": 6, "magnetic_order": "ferromagnetic", "kind_of_order_is_decided_in_this_method": false}, "notes_on_the_results": {"notes": ["Holes, whose edge lies at Γ: 3.02 mₑ along b, 6.46 along c and 13.1 along a, with a harmonic mean of 5.34. Their density-of-states mass, that of one band with both spins which would hold as many carriers as all their valleys do, is 3.49 mₑ. At the edge's own wavevector, the next band of its spin lies 0.13 eV lower. Among the states within 0.1 eV of the edge, that vertical distance falls to zero. The other spin's edge lies about 3.42 eV lower.", "The gap of these bands, 0.12 eV, is well under HSE06's, 1.53, but HSE06 can overstate the gaps of such compounds, so either may be the nearer.", "The real crystal may be a metal, without these band edges.", "The remaining notes are on the crystal's structure and ground state.", "The crystal lies 6 meV per atom above another structure of this formula, one built by analogy with a form of Rb₂RuO₄, in space group P2_1/c.", "The magnetic order is undecided, since the lowest states are too close to rank with confidence.", "The gap depends on the order: in r²SCAN and on the same k-points, another state, with opposed spins and no net moment, has a gap that is 0.20 eV wider.", "Without a U, the gap in r²SCAN of a compound with moments on an open d shell can be several times too narrow."], "on_the_method": {"known_error": "We have no test on magnets or on bands as narrow as its electrons' and holes', whose masses depend strongly on the functional, and whose real carriers often hop as small polarons."}}, "run_times": {"this_property": ["r²SCAN single point with band energies, 5 runs (28 atoms, 96 k-points, spin-polarised): from 22 s (bands at 59 k-points) to 3.2 min (bands at 320 k-points) on 16 vCPUs, summing to 9.1 min.", "BoltzTraP2, band interpolation and Boltzmann transport (28 atoms, 10 bands, 181 irreducible k-points): 2 s on 4 vCPUs (AMD EPYC).", "Together these used 2.4 vCPU-hours."]}}